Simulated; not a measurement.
{"formula": "BaGdO3", "space_group": "Imma", "property": "plasma frequency and Fermi velocity", "method": {"name": "r²SCAN", "program": "The DFT code and BoltzTraP2 26.3.1", "known_error": "In our tests on 28 metals, its plasma frequencies missed the measured ones by 13% in the median and were mostly too high, most of all in the magnets Fe and FeSn, at 1.7 and 2.6 times the measured."}, "notes": ["BoltzTraP2 interpolated the bands from 1331 irreducible k-points. The sums over the Fermi surface are at 300 K, without spin–orbit coupling. The plasma frequency is Drude's, unscreened. All electrons are taken to have one mean free path λ, which isn't calculated. Correlations that make electrons heavier are left out.", "These are the figures of the magnetic order that is given, and can change much with that order.", "The remaining notes are on the crystal's structure and ground state.", "Without a U, r²SCAN can turn an insulating oxide or halide with moments into a metal.", "r²SCAN can choose the wrong magnetic order in a metal."], "structure": {"cell": {"a": 6.159, "b": 8.713, "c": 6.236}, "sites": [["Ba", "4e", 0, 0.25, 0.4918], ["Gd", "4a", 0, 0, 0], ["O", "4e", 0, 0.25, 0.9237], ["O", "8g", 0.25, 0.0431, 0.25]], "relaxed_in": "r²SCAN", "starting_structure": "a guess, made by putting other elements into another crystal's structure, and relaxing or resizing it with learned potentials"}, "values": {"plasma_frequency_eV": 2.89, "rms_fermi_velocity_1e5_m_per_s": 4.4, "resistivity_times_mean_free_path_1e-16_ohm_m2": 27.3, "lowest_plasma_frequency_eV": 2.73, "highest_plasma_frequency_eV": 3.01, "resistivity_times_mean_free_path_along_best_axis_1e-16_ohm_m2": 25.9, "resistivity_times_mean_free_path_along_worst_axis_1e-16_ohm_m2": 28.2, "spin_polarisation_of_current_percent": 100}, "ground_state": {"method": "r²SCAN", "program": "dft", "energy_above_hull_meV_per_atom": 121, "magnetic_order": "ferromagnetic"}, "notes_on_the_results": {"notes": ["The plasma frequency is 3.01 eV along c, 2.93 along a and 2.73 along b, with a root mean square of 2.89.", "The resistivity times λ is 25.9 × 10⁻¹⁶ Ω m² along c, 28.0 along b and 28.2 along a, with a harmonic mean of 27.3.", "The mean plasma frequency is 2.89 eV for the majority spin and 0.00 eV for the minority spin, which add in squares. In these sums the two spins have 0.28 and 0.00 states per eV and atom. With one relaxation time, the current's spin polarisation is 100%, in favour of the majority spin."]}, "run_times": {"this_property": ["r²SCAN single point with band energies, 9 runs (10 atoms, 8×8×8 k-mesh, spin-polarised): from 23 s (bands at 77 k-points) to 54 s (bands at 320 k-points) on 16 vCPUs (AMD EPYC), summing to 5.0 min.", "BoltzTraP2, band interpolation and Boltzmann transport, 4 runs (10 atoms, 6 bands): from 7 s (206 irreducible k-points) to 20 s (1,331 irreducible k-points) on 4 vCPUs (AMD EPYC), summing to 44 s.", "Together these used 83 vCPU-minutes."]}}